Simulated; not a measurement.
{"formula": "Ba4PAt3", "space_group": "Cmmm", "property": "Bader charges", "method": {"name": "r²SCAN+rVV10, with Bader's analysis of the density", "program": "our DFT code", "known_error": "In our tests on over 100 crystals, our DFT code's and VASP's mean charges of an element differed by 0.01 e in the median, and by about 0.3 e at most, in perchlorates, where our DFT code's match a calculation with all the electrons."}, "notes": ["Sites are numbered by element in the order of the structure's list, and are given only where an element's atoms differ by 0.05 e or more.", "A Bader charge is not an oxidation state: in a salt it's usually smaller, and in an alloy it also counts how the atoms share the space.", "Our own script averages the atoms' charges, and gives any maximum of the density on a bond between two like atoms of a non-metal or metalloid to those atoms.", "Electrons between the atoms, as in an electride, count as an atom's unless the density has a maximum there.", "The values leave out spin–orbit coupling.", "The remaining notes are on the crystal's structure and ground state.", "Nearly all the compounds of At from which the hull is built are copies of like elements' compounds, so a missing competing phase is likelier than usual.", "Spin–orbit coupling, left out unless a result names it, is strong in At. In our r²SCAN tests it raised four astatides' formation energies by 0.2 eV per At atom, lowered KAtF₄'s by as much, and narrowed the astatides' gaps by up to 0.9 eV."], "values": {"mean_charges_e": {"Ba": 1.21, "P": -2.04, "At": -0.93}, "charges_of_unlike_sites_e": {"Ba1": 1.25, "Ba2": 1.17, "At1": -0.88, "At2": -0.96}, "mean_basin_volumes_Å3": {"Ba": 31.7, "P": 45.1, "At": 57.2}}, "structure": {"cell": {"a": 10.144, "b": 14.025, "c": 4.831}, "sites": [["Ba", "4g", 0.2934, 0, 0], ["Ba", "4j", 0, 0.2753, 0.5], ["P", "2c", 0.5, 0, 0.5], ["At", "2d", 0, 0, 0.5], ["At", "4e", 0.25, 0.25, 0]], "relaxed_in": "r²SCAN+rVV10", "starting_structure": "a guess, made by putting other elements into another crystal's structure, with its cell estimated from like compounds, by learned potentials and a fit to DFT's volumes"}, "ground_state": {"method": "r²SCAN+rVV10", "program": "our DFT code", "energy_above_hull_meV_per_atom": 12, "magnetic_order": "none"}, "run_times": {"this_property": ["Our DFT code, r²SCAN+rVV10 single point with Bader charges (8 atoms, 250 k-points): 25 s on 16 vCPUs (Intel Xeon)."]}}